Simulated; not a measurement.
{"material": "Pm-3m LaPd₃(110) on R3m BaTiO₃(11-20)", "family": "metals on semiconductors and insulators", "design": {"substrate": "BaTiO3 R3m", "film": "LaPd3", "fit": 1}, "method": "One abrupt interface between two stoichiometric slabs in vacuum, at 0 K, with the film strained to the substrate. Indices are on the axes of each space group's standard setting. Each crystal was relaxed beforehand in r²SCAN+rVV10 in VASP. The learned potential PET-MAD ranked its faces and endings, and with D3 chose the arrangement, and but for magnetic metals and some other magnets set the film's thinning and inner displacements and each slab's far face, which DFT holds as they are. r²SCAN+rVV10 in our DFT code (PAW, 480 eV, dipole correction) relaxed up to 6 Å on each side of the interface, and the same atoms of each slab alone, for up to three pairs of endings. The values are those of the pair with the highest work of separation less the cost of its two cuts, which is the potential's less what the bare slabs gain in DFT. Band edges are those of the unstrained bulk crystals in HSE06, plus any spin–orbit shift from r²SCAN in VASP, lined up by the atoms' potentials in each slab's middle, and followed to the interface along any field there.", "check_against_measurements": {"summary": "The barriers were compared with published measurements on 249 pairs, whatever face was measured and with a pair's two barriers related by its measured gap, and were 0.45 eV off for electrons and 0.53 for holes (root mean square), with the largest misses on wide gaps. Their differences between two substrates under one metal beat predicting none, though for electrons only narrowly without the gaps of over 5 eV, but those between two metals on one substrate didn't: they were 0.44 eV off against 0.38, though 70% of those measured at 0.2 eV or more had the right sign. The works were compared with those of 62 pairs, mostly from liquid drops on ceramics or glass and then raised by 28% (the median by which the solid metals' calculated surface energies exceed their liquids' measured surface tensions), and were 0.76 J/m² too high on average, most of all on nitrides, SiC and diamond, and their differences were worse than predicting none (1.04 against 0.54 J/m²). The dipole is unchecked. Where two metals' barriers were calculated to differ by 0.65 eV or more, the measured difference was typically a third of that, so a ranking of metals is the calculation's, and may not hold in real contacts. The 25 electron barriers that were calculated at 0.6 eV or less, with 1.5 eV or more for holes, were 0.5 eV too low on average. About a fifth of the library was added after this comparison: most of its magnets, ordered alloys and semimetals, every crystal of over 24 atoms, and those with Pr, Nd or a noble gas. Eleven electron barriers with those metals, seven of them Cr's, were then 0.77 eV off, or 0.43 without Cr on BN, which was 2.2 eV too low. Three more were stopped unfinished.", "properties": {"electron barrier": {"bar": "missed, with an error in a change of substrate of 0.63 eV, against a bar of 0.40 and 1.31 for predicting no change", "least_change_taken_as_resolved": "0.65 eV"}, "hole barrier": {"bar": "missed, with an error in a change of substrate of 0.80 eV, against a bar of 0.40 and 1.71 for predicting no change", "least_change_taken_as_resolved": "0.8 eV"}}, "failed": {"a barrier's change between two metals on one substrate": "an error of 0.44 eV, against a bar of 0.40 and 0.38 for predicting no change", "work of separation": "an error in a change of 1.04 J/m², against a bar of 0.45 and 0.54 for predicting no change"}}, "known_limit": "Against measurements of liquid metals on crystals with a gap, this method's works of separation did worse than predicting no change. They are those of ideal, clean faces, and can be many times the measured ones, above all on diamond, SiC and nitrides.", "warnings": ["Nothing tests how far the two crystals would react in time, or whether this interface could be grown. Other faces, endings or oxygen contents can give very different values."], "caution": "Some of these results are doubtful; see the notes after them.", "substrate": {"formula": "BaTiO3", "space_group": "R3m", "lattice_lengths_A": [5.654, 5.654, 6.944], "face": "(11-20)", "cells_in_the_ending": 1, "outer_planes_before_relaxing": "O, BaTiO at 1.4 Å, O₂ at 2.8 Å (the cut goes through a plane of O₂, and leaves it partly filled, with O)", "on_the_relaxed_bare_face": "each element's outermost atom lies at a depth of 0.0 Å for O, 1.0 Å for Ba and 1.2 Å for Ti", "hse06_gap_eV": 3.67, "r2scan_rvv10_gap_without_spin_orbit_coupling_eV": 2.6, "spin_orbit_coupling_included": true, "bare_ionisation_energy_eV": 7.01, "bare_electron_affinity_eV": 3.35}, "film": {"formula": "LaPd3", "space_group": "Pm-3m", "lattice_lengths_A": [4.184, 4.184, 4.184], "face": "(110)", "cells_in_the_ending": 1, "outer_planes_before_relaxing": "Pd, LaPd at 1.5 Å, Pd₂ at 3.0 Å (the cut goes through a plane of Pd₂, and leaves it partly filled, with Pd)", "on_the_relaxed_bare_face": "each element's outermost atom lies at a depth of 0.0 Å for Pd and 1.0 Å for La", "note": "The lattice lengths are the unstrained crystal's, and the bare levels the strained film's.", "bare_work_function_eV": 3.55}, "fit": "1 cell of LaPd₃(110) on 1 of BaTiO₃(11-20), with [001] along [1-10-1], in 22.7 Å² and 51 atoms; the film is strained by −4.2% and −4.5% in the plane and +5.6% along its normal", "values": {"electron_barrier_eV": 0.27, "hole_barrier_eV": 3.4, "work_of_separation_J_per_m2": 1.89, "shortest_distance_across_A": 2.52, "interface_dipole_eV": -0.06}, "standard_errors": {"electron_barrier_eV": 0.2, "hole_barrier_eV": 0.2, "interface_dipole_eV": 0.2}, "definitions": {"electron_barrier_eV": "The substrate's conduction edge less the Fermi level.", "hole_barrier_eV": "The Fermi level less the substrate's valence edge.", "work_of_separation_J_per_m2": "The energy to part the interface into two relaxed slabs, with the film still strained.", "shortest_distance_across_A": "The shortest distance between an atom of the substrate and one of the film.", "interface_dipole_eV": "How far joining raises the film's levels against the substrate's, from where a common vacuum level puts them.", "standard_errors": "Rough allowances for tied endings, a field in a slab, charge in r²SCAN's bands or a semimetal's gap on the k-mesh. They aren't statistical, and leave out the method's own error."}, "search": ["the learned potential PET-MAD, with D3's dispersion, relaxed 32 placings of 3 pairs of endings, and has a work of separation of 2.16 J/m² for this one", "BaTiO₃ ends, before relaxing and in one cell of its face, in O, BaTiO at 1.4 Å, O₂ at 2.8 Å (the cut goes through a plane of O₂, and leaves it partly filled, with O)", "LaPd₃ ends, before relaxing and in one cell of its face, in Pd, LaPd at 1.5 Å, Pd₂ at 3.0 Å (the cut goes through a plane of Pd₂, and leaves it partly filled, with Pd)"], "other_endings": ["in the same DFT with LaPd₃ ending in LaPd, Pd₂ at 1.5 Å, LaPd at 3.0 Å, which ranks 0.14 J/m² behind: electron barrier 0.20 eV, hole barrier 3.47 eV, dipole −1.08 eV and work of separation 1.84 J/m², with a bare work function of 2.46 eV for LaPd₃ and La–O nearest across (its joined cell's furthest atom, of O, moved 0.41 Å; less sure, for charge in r²SCAN's own bands)", "in the same DFT with LaPd₃ ending in Pd₂, LaPd at 1.5 Å, Pd₂ at 3.0 Å, which ranks 0.62 J/m² behind: electron barrier 0.21 eV, hole barrier 3.46 eV, dipole +0.80 eV and work of separation 1.36 J/m², with a bare work function of 4.35 eV for LaPd₃ and Pd–O nearest across (its joined cell's furthest atom, of Pd, moved 0.31 Å; less sure, for charge in r²SCAN's own bands)"], "bonding": "shortest distance across 2.52 Å (La–O, the film's atom first); contacts within 1.17 times their covalent radii and 0.7 Å of both atoms' shortest: La–O 13.2 per nm² at 2.52–2.74 Å, Pd–Ti 4.4 per nm² at 2.88 Å, Pd–Ba 13.2 per nm² at 3.14–3.68 Å", "structure": {"cell_A": [[4.002, 0.0, 0.0], [0.015, 5.664, 0.0], [0.0, 0.0, 46.08]], "symbols": "O Ba Ti O O O Ba Ti O O O Ba Ti O O O Ba Ti O O O Ba Ti O O O Ba Ti O O O Ba Ti O O Pd La Pd Pd Pd La Pd Pd Pd La Pd Pd Pd La Pd Pd", "substrate_atoms": 35, "positions_from_the_learned_potential_A": [[1.98, 4.23, 7.04], [4.0, 5.64, 8.07], [2.0, 3.03, 8.3], [3.96, 2.67, 8.22], [1.97, 4.16, 9.71], [1.96, 1.24, 9.56], [4.01, 2.82, 11.07], [2.06, 0.08, 11.02], [3.94, 5.61, 11.02], [1.96, 1.34, 12.44], [1.97, 4.17, 12.47], [4.01, 5.66, 13.87], [2.05, 2.89, 13.87], [3.94, 2.77, 13.87], [1.97, 4.17, 15.26], [1.96, 1.34, 15.3], [4.01, 2.83, 16.7], [2.04, 0.05, 16.7], [3.95, 5.6, 16.7], [1.96, 1.34, 18.09], [1.97, 4.17, 18.13], [4.01, 5.66, 19.52], [2.05, 2.89, 19.52], [3.94, 2.77, 19.52], [1.97, 4.17, 20.95], [1.97, 1.33, 21.0], [4.0, 2.8, 22.34], [2.03, 0.02, 22.34], [3.95, 5.59, 22.38], [1.96, 1.27, 23.81], [1.98, 4.13, 23.79], [4.0, 5.62, 25.16], [2.02, 2.84, 25.14], [3.96, 2.7, 25.27], [1.97, 3.97, 26.59], [1.99, 2.28, 39.04], [3.98, 0.37, 38.09], [3.99, 3.31, 37.63], [1.99, 4.73, 36.29], [1.98, 1.8, 36.29], [3.99, 3.25, 34.71], [3.98, 0.42, 34.78], [1.98, 1.83, 33.17], [1.99, 4.66, 33.18], [3.98, 0.43, 31.66], [3.99, 3.25, 31.54], [1.99, 4.61, 30.1], [1.98, 1.89, 30.03], [3.98, 3.27, 27.96], [3.98, 0.32, 28.82], [1.98, 0.99, 27.35]], "relaxed_positions_A": [[1.98, 4.23, 7.04], [4.0, 5.64, 8.07], [2.0, 3.03, 8.3], [3.96, 2.67, 8.22], [1.97, 4.16, 9.71], [1.96, 1.24, 9.56], [4.01, 2.82, 11.07], [2.06, 0.08, 11.02], [3.94, 5.61, 11.02], [1.96, 1.34, 12.44], [1.97, 4.17, 12.47], [4.01, 5.66, 13.87], [2.05, 2.89, 13.87], [3.94, 2.77, 13.87], [1.97, 4.17, 15.26], [1.96, 1.34, 15.3], [4.01, 2.83, 16.7], [2.04, 0.05, 16.7], [3.95, 5.6, 16.7], [1.96, 1.34, 18.09], [1.97, 4.17, 18.13], [4.01, 5.66, 19.52], [2.05, 2.89, 19.52], [3.94, 2.77, 19.52], [1.97, 4.18, 20.92], [1.96, 1.35, 20.98], [4.0, 2.81, 22.34], [2.04, 0.03, 22.34], [3.95, 5.6, 22.37], [1.96, 1.29, 23.8], [1.97, 4.14, 23.76], [4.01, 5.64, 25.15], [2.02, 2.87, 25.14], [3.95, 2.72, 25.26], [1.96, 4.01, 26.58], [1.98, 2.28, 39.04], [3.98, 0.36, 38.1], [3.98, 3.31, 37.64], [1.98, 4.72, 36.29], [1.98, 1.8, 36.3], [3.98, 3.24, 34.72], [3.97, 0.41, 34.78], [1.98, 1.82, 33.18], [1.98, 4.65, 33.18], [3.97, 0.42, 31.68], [3.98, 3.24, 31.55], [1.98, 4.59, 30.09], [1.97, 1.86, 30.03], [3.98, 3.27, 27.94], [3.97, 0.3, 28.82], [1.97, 1.01, 27.35]], "largest_force_eV_per_A": 0.046}, "notes_on_the_results": {"warnings": ["BaTiO₃'s bare levels, and so the dipole, are those of its partly filled plane, and may be far from a real surface's. So may the line-up, where the crystals hardly bond.", "The Fermi level has reached r²SCAN's own conduction band, whose carriers hold it back, so the barriers are less sure. The edges are read just behind the relaxed atoms.", "The joined cell has rearranged, moving an atom of Pd in LaPd₃ by 2.1 Å, and another search could end elsewhere.", "Alone, the slab of LaPd₃ has rearranged, moving an atom of Pd by 2.5 Å, much as in the joined cell. Its bare levels are that slab's, and the work is measured against it."]}, "run_times": ["structure search with the learned potential PET-MAD and D3 (51 atoms): 139 s on 16 vCPUs (AMD EPYC).", "r²SCAN+rVV10 potentials and edges of a bulk crystal in our DFT code (5 atoms): 8 s on 16 vCPUs (Intel Xeon).", "HSE06 band edges of a bulk crystal in our DFT code (5 atoms): 6 s on 16 vCPUs (AMD EPYC).", "r²SCAN+rVV10 relaxation of a slab in our DFT code, 7 runs (16 to 51 atoms): 25 to 163 s each on 16 vCPUs (AMD EPYC, Intel Xeon).", "r²SCAN+rVV10 single point of a slab in our DFT code, 7 runs (16 to 51 atoms): 42 to 237 s each on 16 vCPUs (Intel Xeon)."]}